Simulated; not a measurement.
{"series": "Ordered monolayers: R = biphenyl-4-yl; bare monoclinic HfO₂(-111); 4.58 molecules per nm²", "what_changes": "the head", "about": "These values are gathered from the members' own records, and the series may have further members that aren't given here. A pair of members is compared in the methods that have both. The methods disagree on it if two put it in opposite orders, each by more than any stated margin, and it's otherwise too close to tell if one is within that margin. Signs are counted likewise. A percentage is null where the mean size is within the margin. Agreement between methods doesn't show that they're right.", "quantities": [{"quantity": "the energy of the equation, per molecule, in eV", "methods_and_checks": ["Plane-wave PAW DFT in VASP 6.6.1, at 0 K with no vibrations. rev-vdW-DF2 relaxed the structures, and r²SCAN+rVV10, optB88-vdW and BEEF-vdW are single points on those. These calculations missed our marks against measured monolayers, as their changes of work function are off by 69 to 87%, mostly too negative, and their energies are unchecked. A second, harder search of 55 random layers found a packing over 0.1 eV lower for 3 of them, by up to 0.3 eV (16%). It moved their changes of work function, which depend strongly on the packing, by about 0.14 eV (12%) on average, and by up to 1.6 eV."], "members": [{"member": "R–COOH → RCOO* + H*", "rev-vdW-DF2": -2.71, "r²SCAN+rVV10": -2.96, "optB88-vdW": -3.1, "BEEF-vdW": -2.12}, {"member": "R–PO(OH)₂ → RPO₃H* + H*", "rev-vdW-DF2": -3.15, "r²SCAN+rVV10": -3.48, "optB88-vdW": -3.56, "BEEF-vdW": -2.3}, {"member": "R–SH → RS* + H*", "note": "Protons moved as it relaxed. In each cell the molecules have given 1 to the face, where by the equation they give 2. The values are of the relaxed structure.", "rev-vdW-DF2": -1.58, "r²SCAN+rVV10": -1.75, "optB88-vdW": -1.89, "BEEF-vdW": -1.0}], "agreement": {"margin": 0.1, "all methods": {"on_each_member's_sign": {"agree": 3, "disagree": 0}, "on_each_pair's_order": {"agree": 3, "disagree": 0}}, "r²SCAN+rVV10 against rev-vdW-DF2": {"on_each_member's_sign": {"agree": 3, "disagree": 0}, "on_each_pair's_order": {"agree": 3, "disagree": 0}, "mean_difference": -0.25, "mean_absolute_difference_as_percent_of_the_mean_size": 10.1, "mean_absolute_difference_in_changes_between_members_as_percent_of_their_mean_size": 10.2}, "optB88-vdW against rev-vdW-DF2": {"on_each_member's_sign": {"agree": 3, "disagree": 0}, "on_each_pair's_order": {"agree": 3, "disagree": 0}, "mean_difference": -0.37, "mean_absolute_difference_as_percent_of_the_mean_size": 14.9, "mean_absolute_difference_in_changes_between_members_as_percent_of_their_mean_size": 6.4}, "BEEF-vdW against rev-vdW-DF2": {"on_each_member's_sign": {"agree": 3, "disagree": 0}, "on_each_pair's_order": {"agree": 3, "disagree": 0}, "mean_difference": 0.673, "mean_absolute_difference_as_percent_of_the_mean_size": 27.2, "mean_absolute_difference_in_changes_between_members_as_percent_of_their_mean_size": 17.2}}}, {"quantity": "the change of work function, in eV", "methods_and_checks": ["Plane-wave PAW DFT in VASP 6.6.1, at 0 K with no vibrations. rev-vdW-DF2 relaxed the structures, and r²SCAN+rVV10, optB88-vdW and BEEF-vdW are single points on those. These calculations missed our marks against measured monolayers, as their changes of work function are off by 69 to 87%, mostly too negative, and their energies are unchecked. A second, harder search of 55 random layers found a packing over 0.1 eV lower for 3 of them, by up to 0.3 eV (16%). It moved their changes of work function, which depend strongly on the packing, by about 0.14 eV (12%) on average, and by up to 1.6 eV."], "members": [{"member": "R–COOH → RCOO* + H*", "rev-vdW-DF2": -2.14, "r²SCAN+rVV10": -2.14, "optB88-vdW": -2.14, "BEEF-vdW": -2.03}, {"member": "R–PO(OH)₂ → RPO₃H* + H*", "rev-vdW-DF2": -1.61, "r²SCAN+rVV10": -1.56, "optB88-vdW": -1.6, "BEEF-vdW": -1.5}, {"member": "R–SH → RS* + H*", "note": "Protons moved as it relaxed. In each cell the molecules have given 1 to the face, where by the equation they give 2. The values are of the relaxed structure.", "rev-vdW-DF2": -1.16, "r²SCAN+rVV10": -1.17, "optB88-vdW": -1.15, "BEEF-vdW": -1.06}], "agreement": {"margin": 0.3, "all methods": {"on_each_member's_sign": {"agree": 3, "disagree": 0}, "on_each_pair's_order": {"agree": 3, "disagree": 0}}, "r²SCAN+rVV10 against rev-vdW-DF2": {"on_each_member's_sign": {"agree": 3, "disagree": 0}, "on_each_pair's_order": {"agree": 3, "disagree": 0}, "mean_difference": 0.0133, "mean_absolute_difference_as_percent_of_the_mean_size": 1.2, "mean_absolute_difference_in_changes_between_members_as_percent_of_their_mean_size": 6.1}, "optB88-vdW against rev-vdW-DF2": {"on_each_member's_sign": {"agree": 3, "disagree": 0}, "on_each_pair's_order": {"agree": 3, "disagree": 0}, "mean_difference": 0.00667, "mean_absolute_difference_as_percent_of_the_mean_size": 0.4, "mean_absolute_difference_in_changes_between_members_as_percent_of_their_mean_size": 1.0}, "BEEF-vdW against rev-vdW-DF2": {"on_each_member's_sign": {"agree": 3, "disagree": 0}, "on_each_pair's_order": {"agree": 3, "disagree": 0}, "mean_difference": 0.107, "mean_absolute_difference_as_percent_of_the_mean_size": 6.5, "mean_absolute_difference_in_changes_between_members_as_percent_of_their_mean_size": 1.0}}}]}